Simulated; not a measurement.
{"series": "Single impacts of Xe at 25 eV on amorphous SiO₂, along the normal, aimed at a point 0.1 Å from the highest atom of the first element in the host's formula", "what_changes": "the surface's ending or coverage, and with it the atoms at the aim", "about": "These values are gathered from the members' own records, and the series may have further members that aren't given here. A pair of members is compared in the methods that have both. The methods disagree on it if two put it in opposite orders, each by more than any stated margin, and it's otherwise too close to tell if one is within that margin. Signs are counted likewise. A percentage is null where the mean size is within the margin. Agreement between methods doesn't show that they're right.", "quantities": [{"quantity": "the share of its energy that the projectile takes away, in %", "methods_and_checks": ["Each value is from one trajectory of a neutral atom into a slab at rest, by Born–Oppenheimer dynamics in VASP in the functional that is named. It hasn't been checked against measurements. The periodic cells are small, which can change what leaves and the damage. Such cells were tested against much larger ones with Ar, on a learned potential. Where either cell lost an atom off its top, both lost as many in about 70%. The counts of broken bonds differed by 28% of their mean. Bonds are judged by distance."], "members": [{"member": "a rearranged form of amorphous SiO₂ with F", "note": "In r²SCAN: The Xe is reflected, and keeps 0.53 eV (2.1% of its energy). Nothing else leaves within 572 fs. Once relaxed, atoms of the slab that have moved by over 1 Å: 1 Si, 4 O and 1 F (the deepest began 4.6 Å beneath the host's top). The furthest move is 3.24 Å. Bonds between its remaining atoms that are broken: 1 Si–O. New ones: 2 Si–O (1.80 to 1.84 Å). Its own record lists a doubt.", "r²SCAN": 2.1}, {"member": "amorphous SiO₂ with 1.4 free OH per nm²", "note": "In r²SCAN: The Xe is reflected, and keeps 0.97 eV (3.9% of its energy). Nothing else leaves within 650 fs. Once relaxed, atoms of the slab that have moved by over 1 Å: 2 O and 1 H (the deepest began 2.4 Å beneath the host's top), of which 2 took a like atom's place. The furthest move is 2.56 Å. Bonds between its remaining atoms that are broken: 2 Si–O. New ones: 2 Si–O (1.64 to 1.67 Å). That is only a rearrangement, within 0.2 eV of the untouched slab's energy. Its own record lists a doubt.", "r²SCAN": 3.9}, {"member": "amorphous SiO₂ with 4.1 Si–CH₃ per nm²", "note": "In r²SCAN: The Xe is reflected, and keeps 1.54 eV (6.1% of its energy). Nothing else leaves within 533 fs. Once relaxed, atoms of the slab that have moved by over 1 Å: 3 C, 1 O and 11 H (the deepest began 1.2 Å beneath the host's top), of which 8 took a like atom's place (7 with no change of bonds, as when a group turns). The furthest move is 4.51 Å. Bonds between its remaining atoms that are broken: none. New ones: none. That is only a rearrangement, within 0.2 eV of the untouched slab's energy. Its own record lists a doubt.", "r²SCAN": 6.1}]}, {"quantity": "the projectile's greatest depth beneath the top layer of Si atoms, in Å", "methods_and_checks": ["Each value is from one trajectory of a neutral atom into a slab at rest, by Born–Oppenheimer dynamics in VASP in the functional that is named. It hasn't been checked against measurements. That layer's height is the one above which the slab at rest has about one such atom per 30 Å²."], "members": [{"member": "a rearranged form of amorphous SiO₂ with F", "note": "Its highest Si, which is bonded to 3 O and 1 F, lies 1.1 Å above that layer, and its highest atom of any kind 2.3 Å. Its own record lists a doubt.", "r²SCAN": -1.55}, {"member": "amorphous SiO₂ with 1.4 free OH per nm²", "note": "Its highest Si, which is bonded to 4 O, lies 0.7 Å above that layer, and its highest atom of any kind 1.8 Å. Its own record lists a doubt.", "r²SCAN": -1.41}, {"member": "amorphous SiO₂ with 4.1 Si–CH₃ per nm²", "note": "Its highest Si, which is bonded to 1 C and 3 O, lies 0.6 Å above that layer, and its highest atom of any kind 2.8 Å. Its own record lists a doubt.", "r²SCAN": -1.5}]}, {"quantity": "the greatest kinetic energy of any of the slab's atoms, in eV", "methods_and_checks": ["Each value is from one trajectory of a neutral atom into a slab at rest, by Born–Oppenheimer dynamics in VASP in the functional that is named. It hasn't been checked against measurements."], "members": [{"member": "a rearranged form of amorphous SiO₂ with F", "note": "Its own record lists a doubt.", "r²SCAN": 5.62}, {"member": "amorphous SiO₂ with 1.4 free OH per nm²", "note": "Its own record lists a doubt.", "r²SCAN": 3.97}, {"member": "amorphous SiO₂ with 4.1 Si–CH₃ per nm²", "note": "Its own record lists a doubt.", "r²SCAN": 3.3}]}, {"quantity": "the potential energy at the step with the greatest force on the projectile, in eV", "methods_and_checks": ["Single points in VASP on structures from one r²SCAN trajectory for each member, counted from the slab at rest and the projectile far away. All the methods share those structures, and what an impact leaves is partly chance, so their agreement doesn't make a jump between members a trend. No such energy has been checked against a measurement."], "members": [{"member": "a rearranged form of amorphous SiO₂ with F", "note": "Its own record lists a doubt.", "r²SCAN": 10.8, "r²SCAN+rVV10": 10.62, "PBEsol": 10.14, "RPBE": 11.06}, {"member": "amorphous SiO₂ with 1.4 free OH per nm²", "note": "Its own record lists a doubt.", "r²SCAN": 10.09, "r²SCAN+rVV10": 9.89, "PBEsol": 9.44, "RPBE": 10.61}, {"member": "amorphous SiO₂ with 4.1 Si–CH₃ per nm²", "note": "Its own record lists a doubt.", "r²SCAN": 10.35, "r²SCAN+rVV10": 10.12, "PBEsol": 9.62, "RPBE": 10.92}], "agreement": {"margin": 0.2, "all methods": {"on_each_member's_sign": {"agree": 3, "disagree": 0}, "on_each_pair's_order": {"agree": 1, "disagree": 0, "too_close_to_tell": 2}}, "r²SCAN+rVV10 against r²SCAN": {"on_each_member's_sign": {"agree": 3, "disagree": 0}, "on_each_pair's_order": {"agree": 3, "disagree": 0}, "mean_difference": -0.203, "mean_absolute_difference_as_percent_of_the_mean_size": 2.0, "mean_absolute_difference_in_changes_between_members_as_percent_of_their_mean_size": 7.0}, "PBEsol against r²SCAN": {"on_each_member's_sign": {"agree": 3, "disagree": 0}, "on_each_pair's_order": {"agree": 2, "disagree": 0, "too_close_to_tell": 1}, "mean_difference": -0.68, "mean_absolute_difference_as_percent_of_the_mean_size": 6.5, "mean_absolute_difference_in_changes_between_members_as_percent_of_their_mean_size": 11.3}, "RPBE against r²SCAN": {"on_each_member's_sign": {"agree": 3, "disagree": 0}, "on_each_pair's_order": {"agree": 2, "disagree": 0, "too_close_to_tell": 1}, "mean_difference": 0.45, "mean_absolute_difference_as_percent_of_the_mean_size": 4.3, "mean_absolute_difference_in_changes_between_members_as_percent_of_their_mean_size": 43.7}}}, {"quantity": "the lasting energy of the relaxed slab and of all that left it, in eV", "methods_and_checks": ["Single points in VASP on structures from one r²SCAN trajectory for each member, counted from the slab at rest and the projectile far away. All the methods share those structures, and what an impact leaves is partly chance, so their agreement doesn't make a jump between members a trend. No such energy has been checked against a measurement. The periodic cells are small, which can change what leaves and the damage. Such cells were tested against much larger ones with Ar, on a learned potential. Where either cell lost an atom off its top, both lost as many in about 70%. The counts of broken bonds differed by 28% of their mean. Bonds are judged by distance."], "members": [{"member": "a rearranged form of amorphous SiO₂ with F", "note": "Its own record lists a doubt.", "r²SCAN": 5.32, "r²SCAN+rVV10": 5.26, "PBEsol": 4.8, "RPBE": 4.97}, {"member": "amorphous SiO₂ with 1.4 free OH per nm²", "note": "Its own record lists a doubt.", "r²SCAN": -0.04, "r²SCAN+rVV10": -0.06, "PBEsol": 0.01, "RPBE": 0.09}, {"member": "amorphous SiO₂ with 4.1 Si–CH₃ per nm²", "note": "Its own record lists a doubt.", "r²SCAN": -0.07, "r²SCAN+rVV10": -0.04, "PBEsol": -0.03, "RPBE": -0.25}], "agreement": {"margin": 0.3, "all methods": {"on_each_member's_sign": {"agree": 1, "disagree": 0, "too_close_to_tell": 2}, "on_each_pair's_order": {"agree": 2, "disagree": 0, "too_close_to_tell": 1}}, "r²SCAN+rVV10 against r²SCAN": {"on_each_member's_sign": {"agree": 1, "disagree": 0, "too_close_to_tell": 2}, "on_each_pair's_order": {"agree": 2, "disagree": 0, "too_close_to_tell": 1}, "mean_difference": -0.0167, "mean_absolute_difference_as_percent_of_the_mean_size": 2.0, "mean_absolute_difference_in_changes_between_members_as_percent_of_their_mean_size": 1.7}, "PBEsol against r²SCAN": {"on_each_member's_sign": {"agree": 1, "disagree": 0, "too_close_to_tell": 2}, "on_each_pair's_order": {"agree": 2, "disagree": 0, "too_close_to_tell": 1}, "mean_difference": -0.143, "mean_absolute_difference_as_percent_of_the_mean_size": 11.2, "mean_absolute_difference_in_changes_between_members_as_percent_of_their_mean_size": 10.6}, "RPBE against r²SCAN": {"on_each_member's_sign": {"agree": 1, "disagree": 0, "too_close_to_tell": 2}, "on_each_pair's_order": {"agree": 2, "disagree": 0, "too_close_to_tell": 1}, "mean_difference": -0.133, "mean_absolute_difference_as_percent_of_the_mean_size": 12.2, "mean_absolute_difference_in_changes_between_members_as_percent_of_their_mean_size": 8.9}}}]}